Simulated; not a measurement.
{"series": "Wet etching by H₂O₂ with NH₃, as an oxidant, with 3 further water molecules: MH₂ with two M′H₃ groups, one of which leaves", "what_changes": "the elements M and M′", "about": "These values are gathered from the members' own records, and the series may have further members that aren't given here. A pair of members is compared in the methods that have both. The methods disagree on it if two put it in opposite orders, each by more than any stated margin, and it's otherwise too close to tell if one is within that margin. Signs are counted likewise. A percentage is null where the mean size is within the margin. Agreement between methods doesn't show that they're right.", "quantities": [{"quantity": "the free-energy barrier at 25 °C, in kJ/mol, as the largest rise from the separate reactants, their complex or an intermediate", "methods_and_checks": ["Each cluster is a free molecule, whose name gives the bond that breaks after a dash, or as atoms 1 and 2 of its SMILES, and one step's rate isn't a film's etch rate. The functionals' values are def2-TZVPD single points by PySCF 2.15.1, in SMD water unless another continuum is named, on B3LYP-D4's structures, which a learned potential proposed, and with B3LYP-D4's vibrations. Any CCSD(T) is Psi4 1.11's DLPNO, with MP2's correction to the basis limit and ωB97M-V's solvation. The separate reactants are the cluster alone, and the etchant with its waters, each at 1 mol/L but for water, which is pure. Every method's barrier is along the path whose top is the lowest found by ωB97M-V, though it may start from a minimum beside that path, and every method's highest free energy is on that same path, which needn't be the lowest by the other methods. These calculations missed their check against measurements. ωB97M-V's barriers are 13 kJ/mol (17%) off on average for molecules in water, and order 49 of 53 clearly different pairs rightly, but its differences are about as far off as the measured ones are large. Against films' etch rates it's 27 kJ/mol (30%) off for Si, Ge and their compounds, and 44 (54%) too low for metals' oxides. It orders only 24 of 35 clear pairs of films rightly, and wrongly makes nitride faster than silica in dilute HF, and Ge slower than Si in H₂O₂.", "In our oxidations by peroxides, ωB97M-V is on average 14 kJ/mol (about 12% of the barrier) above CCSD(T) at 100 highest saddles whose O–O is over 1.7 Å, by up to 49, but on average level with it at 292 shorter ones. So a barrier with a long O–O is probably too high, and its choice between two mechanisms with unlike O–O lengths is unreliable.", "The products' complex is the lowest oxidised form that was found, which may lie further steps beyond the last saddle.", "The etchant's parts start together, and the cost of bringing them together from a dilute bath is left out."], "members": [{"member": "SiH₂(SiH₃)–SiH₃", "note": "Oxidation in several steps. Its zero leaves out the coming together of NH₃ and H₂O₂ from a dilute bath, whose free energy is +3 kJ/mol by ωB97M-V at 1 mol/L, from three waters round each.", "ωB97M-V": 86.0, "PBE0-D3(BJ)": 79.0, "LC-ωPBE-D3(BJ)": 106.4, "CCSD(T)": 85.4, "ωB97M-V in C-PCM": 90.6}, {"member": "SiH₂(GeH₃)–GeH₃", "note": "Oxidation in several steps. Its zero leaves out the coming together of NH₃ and H₂O₂ from a dilute bath, whose free energy is +3 kJ/mol by ωB97M-V at 1 mol/L, from three waters round each.", "ωB97M-V": 90.7, "PBE0-D3(BJ)": 81.2, "r²SCAN-D4": 55.4, "LC-ωPBE-D3(BJ)": 114.0, "ωB97M-V in C-PCM": 97.9}, {"member": "GeH₂(SiH₃)–SiH₃", "note": "Oxidation in several steps. Its zero leaves out the coming together of NH₃ and H₂O₂ from a dilute bath, whose free energy is +3 kJ/mol by ωB97M-V at 1 mol/L, from three waters round each. Its record lists a doubt.", "ωB97M-V": 78.0, "LC-ωPBE-D3(BJ)": 102.9, "ωB97M-V in C-PCM": 85.1}, {"member": "GeH₂(GeH₃)–GeH₃", "note": "Oxidation in one step. Its zero leaves out the coming together of NH₃ and H₂O₂ from a dilute bath, whose free energy is +3 kJ/mol by ωB97M-V at 1 mol/L, from three waters round each.", "ωB97M-V": 148.1, "PBE0-D3(BJ)": 133.4, "r²SCAN-D4": 103.5, "LC-ωPBE-D3(BJ)": 172.6, "ωB97M-V in C-PCM": 151.3}]}, {"quantity": "the path's highest free energy above the separate reactants at 25 °C, in kJ/mol", "methods_and_checks": ["Each cluster is a free molecule, whose name gives the bond that breaks after a dash, or as atoms 1 and 2 of its SMILES, and one step's rate isn't a film's etch rate. The functionals' values are def2-TZVPD single points by PySCF 2.15.1, in SMD water unless another continuum is named, on B3LYP-D4's structures, which a learned potential proposed, and with B3LYP-D4's vibrations. Any CCSD(T) is Psi4 1.11's DLPNO, with MP2's correction to the basis limit and ωB97M-V's solvation. The separate reactants are the cluster alone, and the etchant with its waters, each at 1 mol/L but for water, which is pure. Every method's barrier is along the path whose top is the lowest found by ωB97M-V, though it may start from a minimum beside that path, and every method's highest free energy is on that same path, which needn't be the lowest by the other methods. These calculations missed their check against measurements. ωB97M-V's barriers are 13 kJ/mol (17%) off on average for molecules in water, and order 49 of 53 clearly different pairs rightly, but its differences are about as far off as the measured ones are large. Against films' etch rates it's 27 kJ/mol (30%) off for Si, Ge and their compounds, and 44 (54%) too low for metals' oxides. It orders only 24 of 35 clear pairs of films rightly, and wrongly makes nitride faster than silica in dilute HF, and Ge slower than Si in H₂O₂.", "In our oxidations by peroxides, ωB97M-V is on average 14 kJ/mol (about 12% of the barrier) above CCSD(T) at 100 highest saddles whose O–O is over 1.7 Å, by up to 49, but on average level with it at 292 shorter ones. So a barrier with a long O–O is probably too high, and its choice between two mechanisms with unlike O–O lengths is unreliable.", "The products' complex is the lowest oxidised form that was found, which may lie further steps beyond the last saddle.", "The etchant's parts start together, and the cost of bringing them together from a dilute bath is left out."], "members": [{"member": "SiH₂(SiH₃)–SiH₃", "ωB97M-V": 86.0, "PBE0-D3(BJ)": 79.0, "LC-ωPBE-D3(BJ)": 106.4, "CCSD(T)": 85.4, "ωB97M-V in C-PCM": 90.6}, {"member": "SiH₂(GeH₃)–GeH₃", "ωB97M-V": 90.7, "PBE0-D3(BJ)": 81.2, "r²SCAN-D4": 55.4, "LC-ωPBE-D3(BJ)": 114.0, "ωB97M-V in C-PCM": 97.9}, {"member": "GeH₂(SiH₃)–SiH₃", "ωB97M-V": 78.0, "LC-ωPBE-D3(BJ)": 102.9, "ωB97M-V in C-PCM": 85.1}, {"member": "GeH₂(GeH₃)–GeH₃", "ωB97M-V": 148.1, "PBE0-D3(BJ)": 133.4, "r²SCAN-D4": 103.5, "LC-ωPBE-D3(BJ)": 172.6, "ωB97M-V in C-PCM": 151.3}]}]}